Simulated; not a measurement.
{"series": "Adsorption of AlCl3 on the hydroxylated (100) faces of Si and Ge", "what_changes": "the share of Ge", "about": "These values are gathered from the members' own records, and the series may have further members that aren't given here. A pair of members is compared in the methods that have both. The methods disagree on it if two put it in opposite orders, each by more than any stated margin, and it's otherwise too close to tell if one is within that margin. Signs are counted likewise. A percentage is null where the mean size is within the margin. Agreement between methods doesn't show that they're right.", "quantities": [{"quantity": "adsorption energy, in eV", "methods_and_checks": ["Plane-wave PAW DFT, with one adsorbate in a periodic slab's cell. A learned potential proposed the poses, r²SCAN+rVV10 relaxed the best, and the other functionals took its lowest structure, which they relaxed again on metals and left as it was elsewhere, so another form may be lower in them. Each value is for the lowest structure found in which the adsorbate stays whole, counted from the clean slab and the free adsorbate, and is negative for binding. A member that reacted in every start, or in effect in its lowest structure, is missing. Reactions weren't searched for and no barrier was calculated, so a member with no remark on a lower product may be only metastable too. Members can also differ in their cell, as each one's coverage shows, and unlike surfaces in their slab's thickness and in how fully they're ended."], "members": [{"member": "Si(100)-(2×1), with one OH and one H on each dimer, and every OH on the same side of the row", "note": "0.8 per nm²; Al bonded to the surface's O at 1.84 Å, hydrogen-bonded; counted from a metastable form of the clean slab; counted from the monomer, though its vapour can be largely dimers; its class is unchecked against measurements", "r²SCAN+rVV10": -2.0, "rev-vdW-DF2": -1.84, "RPBE-D3": -1.67, "HSE06-D3": -2.07, "ωB97M-V": -2.06}, {"member": "Si₀.₅Ge₀.₅(100), with OH on each dimer's Si and H on its Ge, on alternate sides of the row", "note": "0.8 per nm²; Al bonded to the surface's O at 1.85 Å, hydrogen-bonded; counted from the monomer, though its vapour can be largely dimers; its class is unchecked against measurements", "r²SCAN+rVV10": -1.89, "rev-vdW-DF2": -1.71, "RPBE-D3": -1.62, "HSE06-D3": -1.99, "ωB97M-V": -1.96}, {"member": "Ge(100)-(2×1), with one OH and one H on each dimer, and every OH on the same side of the row", "note": "0.8 per nm²; Al bonded to the surface's O at 1.81 Å, hydrogen-bonded; counted from the monomer, though its vapour can be largely dimers; its class is unchecked against measurements", "r²SCAN+rVV10": -2.37, "rev-vdW-DF2": -2.2, "RPBE-D3": -2.03, "HSE06-D3": -2.43, "ωB97M-V": -2.42}], "agreement": {"margin": 0.05, "all methods": {"on_each_member's_sign": {"agree": 3, "disagree": 0}, "on_each_pair's_order": {"agree": 2, "disagree": 0, "too_close_to_tell": 1}}, "rev-vdW-DF2 against r²SCAN+rVV10": {"on_each_member's_sign": {"agree": 3, "disagree": 0}, "on_each_pair's_order": {"agree": 3, "disagree": 0}, "mean_difference": 0.17, "mean_absolute_difference_as_percent_of_the_mean_size": 8.1, "mean_absolute_difference_in_changes_between_members_as_percent_of_their_mean_size": 4.2}, "RPBE-D3 against r²SCAN+rVV10": {"on_each_member's_sign": {"agree": 3, "disagree": 0}, "on_each_pair's_order": {"agree": 2, "disagree": 0, "too_close_to_tell": 1}, "mean_difference": 0.313, "mean_absolute_difference_as_percent_of_the_mean_size": 15.0, "mean_absolute_difference_in_changes_between_members_as_percent_of_their_mean_size": 14.6}, "HSE06-D3 against r²SCAN+rVV10": {"on_each_member's_sign": {"agree": 3, "disagree": 0}, "on_each_pair's_order": {"agree": 3, "disagree": 0}, "mean_difference": -0.0767, "mean_absolute_difference_as_percent_of_the_mean_size": 3.7, "mean_absolute_difference_in_changes_between_members_as_percent_of_their_mean_size": 8.3}, "ωB97M-V against r²SCAN+rVV10": {"on_each_member's_sign": {"agree": 3, "disagree": 0}, "on_each_pair's_order": {"agree": 3, "disagree": 0}, "mean_difference": -0.06, "mean_absolute_difference_as_percent_of_the_mean_size": 2.9, "mean_absolute_difference_in_changes_between_members_as_percent_of_their_mean_size": 4.2}}}]}